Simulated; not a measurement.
{"series": "Ordered monolayers: R–SO₃H → RSO₃* + ½ H₂; bare TiN(100); 4.48 molecules per nm²", "what_changes": "the tail", "about": "These values are gathered from the members' own records, and the series may have further members that aren't given here. A pair of members is compared in the methods that have both. The methods disagree on it if two put it in opposite orders, each by more than any stated margin, and it's otherwise too close to tell if one is within that margin. Signs are counted likewise. A percentage is null where the mean size is within the margin. Agreement between methods doesn't show that they're right.", "quantities": [{"quantity": "the energy of the equation, per molecule, in eV", "methods_and_checks": ["Plane-wave PAW DFT in VASP 6.6.1, at 0 K with no vibrations. rev-vdW-DF2 relaxed the structures, and r²SCAN+rVV10, optB88-vdW and BEEF-vdW are single points on those. These calculations missed our marks against measured monolayers, as their changes of work function are off by 69 to 87%, mostly too negative, and their energies are unchecked. A second, harder search of 55 random layers found a packing over 0.1 eV lower for 3 of them, by up to 0.3 eV (16%). It moved their changes of work function, which depend strongly on the packing, by about 0.14 eV (12%) on average, and by up to 1.6 eV."], "members": [{"member": "R = butyl", "rev-vdW-DF2": -2.84, "r²SCAN+rVV10": -3.19, "optB88-vdW": -3.2, "BEEF-vdW": -2.45}, {"member": "R = phenyl", "rev-vdW-DF2": -2.68, "r²SCAN+rVV10": -3.05, "optB88-vdW": -3.05, "BEEF-vdW": -2.17}, {"member": "R = octyl", "rev-vdW-DF2": -3.19, "r²SCAN+rVV10": -3.55, "optB88-vdW": -3.69, "BEEF-vdW": -2.75}, {"member": "R = dodecyl", "rev-vdW-DF2": -3.55, "r²SCAN+rVV10": -3.92, "optB88-vdW": -4.19, "BEEF-vdW": -3.02}, {"member": "R = octadecyl", "rev-vdW-DF2": -4.09, "r²SCAN+rVV10": -4.47, "optB88-vdW": -4.94, "BEEF-vdW": -3.42}], "agreement": {"margin": 0.1, "all methods": {"on_each_member's_sign": {"agree": 5, "disagree": 0}, "on_each_pair's_order": {"agree": 10, "disagree": 0}}, "r²SCAN+rVV10 against rev-vdW-DF2": {"on_each_member's_sign": {"agree": 5, "disagree": 0}, "on_each_pair's_order": {"agree": 10, "disagree": 0}, "mean_difference": -0.366, "mean_absolute_difference_as_percent_of_the_mean_size": 11.2, "mean_absolute_difference_in_changes_between_members_as_percent_of_their_mean_size": 2.0}, "optB88-vdW against rev-vdW-DF2": {"on_each_member's_sign": {"agree": 5, "disagree": 0}, "on_each_pair's_order": {"agree": 10, "disagree": 0}, "mean_difference": -0.544, "mean_absolute_difference_as_percent_of_the_mean_size": 16.6, "mean_absolute_difference_in_changes_between_members_as_percent_of_their_mean_size": 35.4}, "BEEF-vdW against rev-vdW-DF2": {"on_each_member's_sign": {"agree": 5, "disagree": 0}, "on_each_pair's_order": {"agree": 10, "disagree": 0}, "mean_difference": 0.508, "mean_absolute_difference_as_percent_of_the_mean_size": 15.5, "mean_absolute_difference_in_changes_between_members_as_percent_of_their_mean_size": 18.4}}}, {"quantity": "the change of work function, in eV", "methods_and_checks": ["Plane-wave PAW DFT in VASP 6.6.1, at 0 K with no vibrations. rev-vdW-DF2 relaxed the structures, and r²SCAN+rVV10, optB88-vdW and BEEF-vdW are single points on those. These calculations missed our marks against measured monolayers, as their changes of work function are off by 69 to 87%, mostly too negative, and their energies are unchecked. A second, harder search of 55 random layers found a packing over 0.1 eV lower for 3 of them, by up to 0.3 eV (16%). It moved their changes of work function, which depend strongly on the packing, by about 0.14 eV (12%) on average, and by up to 1.6 eV."], "members": [{"member": "R = butyl", "rev-vdW-DF2": 1.03, "r²SCAN+rVV10": 1.21, "optB88-vdW": 1.08, "BEEF-vdW": 1.17}, {"member": "R = phenyl", "rev-vdW-DF2": 0.34, "r²SCAN+rVV10": 0.49, "optB88-vdW": 0.38, "BEEF-vdW": 0.49}, {"member": "R = octyl", "rev-vdW-DF2": 0.73, "r²SCAN+rVV10": 0.91, "optB88-vdW": 0.78, "BEEF-vdW": 0.89}, {"member": "R = dodecyl", "rev-vdW-DF2": 0.73, "r²SCAN+rVV10": 0.91, "optB88-vdW": 0.77, "BEEF-vdW": 0.88}, {"member": "R = octadecyl", "rev-vdW-DF2": 0.71, "r²SCAN+rVV10": 0.89, "optB88-vdW": 0.75, "BEEF-vdW": 0.86}], "agreement": {"margin": 0.3, "all methods": {"on_each_member's_sign": {"agree": 5, "disagree": 0}, "on_each_pair's_order": {"agree": 5, "disagree": 0, "too_close_to_tell": 5}}, "r²SCAN+rVV10 against rev-vdW-DF2": {"on_each_member's_sign": {"agree": 5, "disagree": 0}, "on_each_pair's_order": {"agree": 5, "disagree": 0, "too_close_to_tell": 5}, "mean_difference": 0.174, "mean_absolute_difference_as_percent_of_the_mean_size": 24.6, "mean_absolute_difference_in_changes_between_members_as_percent_of_their_mean_size": null}, "optB88-vdW against rev-vdW-DF2": {"on_each_member's_sign": {"agree": 5, "disagree": 0}, "on_each_pair's_order": {"agree": 5, "disagree": 0, "too_close_to_tell": 5}, "mean_difference": 0.044, "mean_absolute_difference_as_percent_of_the_mean_size": 6.2, "mean_absolute_difference_in_changes_between_members_as_percent_of_their_mean_size": null}, "BEEF-vdW against rev-vdW-DF2": {"on_each_member's_sign": {"agree": 5, "disagree": 0}, "on_each_pair's_order": {"agree": 5, "disagree": 0, "too_close_to_tell": 5}, "mean_difference": 0.15, "mean_absolute_difference_as_percent_of_the_mean_size": 21.2, "mean_absolute_difference_in_changes_between_members_as_percent_of_their_mean_size": null}}}]}